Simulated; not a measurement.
{"material": "Pbam PbZrO₃(100) on P4₃2₁2 Cu₂S(101)", "family": "junctions of semiconductors and insulators", "design": {"substrate": "Cu2S", "film": "PbZrO3", "fit": 1}, "method": "One abrupt interface between two stoichiometric slabs in vacuum, at 0 K, with the film strained to the substrate. Indices are on the axes of each space group's standard setting. Each crystal was relaxed beforehand in r²SCAN+rVV10 in VASP. The learned potential PET-MAD ranked its faces and endings, and with D3 chose the arrangement, and but for magnetic metals and some other magnets set the film's thinning and inner displacements and each slab's far face, which DFT holds as they are. r²SCAN+rVV10 in our DFT code (PAW, 480 eV, dipole correction) relaxed up to 6 Å on each side of the interface, and the same atoms of each slab alone, for up to three pairs of endings. The values are those of the pair with the highest work of separation less the cost of its two cuts, which is the potential's less what the bare slabs gain in DFT. Band edges are those of the unstrained bulk crystals in HSE06, plus any spin–orbit shift from r²SCAN in VASP, lined up by the atoms' potentials in each slab's middle, and followed to the interface along any field there.", "check_against_measurements": {"summary": "The valence offsets were compared with published measurements on 103 pairs, whatever face was measured, and the conduction offsets on 40, many of them derived from measured gaps. They were 0.91 and 0.93 eV off (root mean square). Half of the valence offsets were within 0.38 eV, but 19 missed by over 1 eV, and the worst by 3.9 eV. Sorted afterwards, those with a face that is said to be made neutral by a partly filled plane, or with a warning of a field, did no better than predicting no change, and those with a gap of over 6 eV were about 1.2 eV off. The work and the dipole are unchecked. About a fifth of the library was added after this comparison: most of its magnets, ordered alloys and semimetals, every crystal of over 24 atoms, and those with Pr, Nd or a noble gas.", "properties": {"valence offset": {"bar": "missed, with a mean error in a change of 0.92 eV, against a bar of 0.35 and 1.76 for predicting no change", "least_change_taken_as_resolved": "0.95 eV"}, "conduction offset": {"bar": "missed, with a mean error in a change of 0.70 eV, against a bar of 0.35 and 1.42 for predicting no change", "least_change_taken_as_resolved": "0.95 eV"}}}, "warnings": ["Only those faces of PbZrO₃ that have small cells were tried, so it may have one of lower energy.", "Nothing tests how far the two crystals would react in time, or whether this interface could be grown. Other faces, endings or oxygen contents can give very different values."], "caution": "Some of these results are doubtful; see the notes after them.", "substrate": {"formula": "Cu2S", "space_group": "P4_32_12", "lattice_lengths_A": [3.968, 3.968, 11.116], "face": "(101)", "cells_in_the_ending": 1, "outer_planes_before_relaxing": "Cu, S at 0.9 Å, Cu at 1.2 Å, Cu₂ at 1.6 Å", "on_the_relaxed_bare_face": "each element's outermost atom lies at a depth of 0.0 Å for S and 0.4 Å for Cu", "hse06_gap_eV": 1.32, "r2scan_rvv10_gap_without_spin_orbit_coupling_eV": 0.51, "spin_orbit_coupling_included": true, "bare_ionisation_energy_eV": 5.54, "bare_electron_affinity_eV": 4.23}, "film": {"formula": "PbZrO3", "space_group": "Pbam", "lattice_lengths_A": [5.88, 11.804, 8.193], "face": "(100)", "cells_in_the_ending": 1, "outer_planes_before_relaxing": "O₂, Pb₂Zr₂ at 0.4 Å, O₆ at 1.7 Å, O₂ at 1.9 Å (the cut goes through a plane of Pb₃Zr₄O₃, and leaves it partly filled, with Pb₂Zr₂O)", "on_the_relaxed_bare_face": "each element's outermost atom lies at a depth of 0.0 Å for O, 0.6 Å for Zr and 0.9 Å for Pb", "note": "The lattice lengths are the unstrained crystal's, and the bare levels the strained film's.", "hse06_gap_eV": 3.53, "r2scan_rvv10_gap_without_spin_orbit_coupling_eV": 3.12, "spin_orbit_coupling_included": true, "bare_ionisation_energy_eV": 5.5, "bare_electron_affinity_eV": 1.97}, "fit": "1 cell of PbZrO₃(100) on 2 of Cu₂S(101), with [001] along [010], in 93.7 Å² and 284 atoms; the film is strained by +0.0% and −3.1% in the plane and +1.4% along its normal", "values": {"valence_offset_eV": -1.36, "conduction_offset_eV": 0.85, "work_of_separation_J_per_m2": 0.91, "shortest_distance_across_A": 1.95, "interface_dipole_eV": -1.4, "alignment": "straddling (type I), with the lower conduction edge in Cu₂S and the higher valence edge in Cu₂S"}, "standard_errors": {}, "definitions": {"valence_offset_eV": "The film's valence edge less the substrate's.", "conduction_offset_eV": "The film's conduction edge less the substrate's.", "work_of_separation_J_per_m2": "The energy to part the interface into two relaxed slabs, with the film still strained.", "shortest_distance_across_A": "The shortest distance between an atom of the substrate and one of the film.", "interface_dipole_eV": "How far joining raises the film's levels against the substrate's, from where a common vacuum level puts them."}, "search": ["the learned potential PET-MAD, with D3's dispersion, relaxed 32 placings of 2 pairs of endings, and has a work of separation of 0.95 J/m² for this one", "Cu₂S ends, before relaxing and in one cell of its face, in Cu, S at 0.9 Å, Cu at 1.2 Å, Cu₂ at 1.6 Å", "PbZrO₃ ends, before relaxing and in one cell of its face, in O₂, Pb₂Zr₂ at 0.4 Å, O₆ at 1.7 Å, O₂ at 1.9 Å (the cut goes through a plane of Pb₃Zr₄O₃, and leaves it partly filled, with Pb₂Zr₂O)"], "other_endings": ["in the same DFT with PbZrO₃ ending in PbO₂, PbZr₂ at 0.4 Å, O₆ at 1.7 Å, O₂ at 1.9 Å (the cut goes through a plane of Pb₂Zr₄O₂, and leaves it partly filled, with PbZr₂O₂), which ranks 0.14 J/m² behind: valence offset −1.37 eV, conduction offset +0.84 eV, dipole −1.42 eV and work of separation 0.77 J/m², with a bare ionisation energy of 5.49 eV for PbZrO₃ and O–Cu nearest across (its joined cell's furthest atom, of Cu, moved 1.56 Å; less sure, for a rearranged joined cell, a rearranged bare slab, the start of a reaction or of mixing and a slab that may have changed form)"], "bonding": "shortest distance across 1.95 Å (O–Cu, the film's atom first); contacts within 1.17 times their covalent radii and 0.7 Å of both atoms' shortest: O–Cu 4.3 per nm² at 1.95–2.17 Å, Zr–S 2.1 per nm² at 2.81–2.96 Å, Pb–Cu 2.1 per nm² at 3.22–3.25 Å", "structure": {"cell_A": [[7.937, 0.0, 0.0], [0.0, 11.803, 0.0], [0.0, 0.0, 57.6]], "symbols": "Cu S Cu Cu Cu S S Cu Cu Cu S Cu Cu S Cu Cu Cu S S Cu Cu Cu S Cu Cu S Cu Cu Cu S S Cu Cu Cu S Cu Cu S Cu Cu Cu S S Cu Cu Cu S Cu Cu S Cu Cu Cu S S Cu Cu Cu S Cu Cu S Cu Cu Cu S S Cu Cu Cu S Cu Cu S Cu Cu Cu S S Cu Cu Cu S Cu Cu S Cu Cu Cu S S Cu Cu Cu S Cu Cu S Cu Cu Cu S S Cu Cu Cu S Cu Cu S Cu Cu Cu S S Cu Cu Cu S Cu Cu S Cu Cu Cu S S Cu Cu Cu S Cu Cu S Cu Cu Cu S S Cu Cu Cu S Cu O O Zr Zr Pb Pb O O O O O O O O O Pb Pb O Zr Zr Zr Zr O Pb Pb O O O O O O O O O O Pb Pb O Zr Zr Zr Zr O Pb Pb O O O O O O O O O O Pb Pb O Zr Zr Zr Zr O Pb Pb O O O O O O O O O O Pb Pb O Zr Zr Zr Zr O Pb Pb O O O O O O O O O O Pb Pb O Zr Zr Zr Zr O Pb Pb O O O O O O O O O O Pb Pb O Zr Zr Zr Zr O Pb Pb O O O O O O O O O Pb Pb Zr Zr O O", "substrate_atoms": 144, "positions_from_the_learned_potential_A": [[4.3, 9.28, 7.14], [2.31, 8.39, 6.75], [2.37, 1.16, 8.05], [2.31, 10.47, 7.93], [3.38, 7.19, 8.19], [4.25, 11.8, 7.74], [1.91, 3.26, 8.53], [7.85, 4.15, 9.02], [1.49, 8.33, 9.29], [0.45, 1.54, 9.59], [0.52, 6.28, 9.8], [4.27, 10.56, 9.68], [2.54, 5.67, 10.65], [2.29, 9.86, 10.75], [2.27, 3.01, 10.75], [3.64, 8.0, 11.15], [1.63, 0.18, 11.45], [3.65, 1.33, 11.69], [1.97, 4.51, 12.52], [0.01, 5.6, 12.83], [1.33, 9.55, 12.83], [0.65, 2.77, 13.15], [0.01, 7.8, 13.45], [3.96, 11.73, 13.47], [1.98, 7.15, 14.39], [1.99, 11.09, 14.4], [2.64, 4.32, 14.71], [3.32, 9.34, 15.02], [1.99, 1.48, 15.03], [3.96, 2.57, 15.34], [1.97, 5.85, 16.25], [1.33, 10.88, 16.57], [0.01, 6.94, 16.57], [0.65, 4.1, 16.88], [0.01, 9.13, 17.19], [3.96, 1.27, 17.21], [1.98, 8.49, 18.12], [1.99, 0.62, 18.14], [2.64, 5.65, 18.45], [1.99, 2.81, 18.76], [3.32, 10.67, 18.76], [3.96, 3.9, 19.08], [1.97, 7.18, 19.99], [0.01, 8.27, 20.31], [1.33, 0.41, 20.31], [0.65, 5.43, 20.62], [0.01, 10.47, 20.93], [3.96, 2.6, 20.95], [1.98, 9.82, 21.86], [1.99, 1.95, 21.88], [2.64, 6.99, 22.19], [1.99, 4.15, 22.5], [3.32, 0.2, 22.5], [3.96, 5.24, 22.81], [1.59, 8.41, 23.58], [7.5, 9.49, 23.99], [1.75, 1.82, 24.17], [0.2, 6.73, 24.55], [0.21, 11.73, 24.57], [4.24, 3.94, 24.75], [2.26, 11.27, 25.4], [2.27, 3.4, 25.74], [2.04, 8.47, 25.72], [3.76, 1.52, 26.0], [1.78, 5.73, 26.23], [3.77, 6.47, 26.9], [2.03, 9.72, 27.59], [1.81, 2.28, 27.72], [0.53, 11.45, 27.41], [7.86, 8.98, 27.18], [7.72, 1.53, 28.39], [1.34, 0.57, 29.73], [0.33, 9.28, 7.14], [6.28, 8.39, 6.75], [6.34, 1.16, 8.05], [6.28, 10.47, 7.93], [7.35, 7.19, 8.19], [0.28, 11.8, 7.74], [5.88, 3.26, 8.53], [3.88, 4.15, 9.02], [5.46, 8.33, 9.29], [4.41, 1.54, 9.59], [4.49, 6.28, 9.8], [0.3, 10.56, 9.68], [6.51, 5.67, 10.65], [6.26, 9.86, 10.75], [6.24, 3.01, 10.75], [7.6, 8.0, 11.15], [5.6, 0.18, 11.45], [7.62, 1.33, 11.69], [5.94, 4.51, 12.52], [3.97, 5.6, 12.83], [5.3, 9.55, 12.83], [4.62, 2.77, 13.15], [3.98, 7.8, 13.45], [7.93, 11.73, 13.47], [5.95, 7.15, 14.39], [5.96, 11.09, 14.4], [6.6, 4.32, 14.71], [7.28, 9.34, 15.02], [5.96, 1.48, 15.03], [7.93, 2.57, 15.34], [5.94, 5.85, 16.25], [5.3, 10.88, 16.57], [3.97, 6.94, 16.57], [4.62, 4.1, 16.88], [3.98, 9.13, 17.19], [7.93, 1.27, 17.21], [5.95, 8.49, 18.12], [5.96, 0.62, 18.14], [6.6, 5.65, 18.45], [5.96, 2.81, 18.76], [7.28, 10.67, 18.76], [7.93, 3.9, 19.08], [5.94, 7.18, 19.99], [3.97, 8.27, 20.31], [5.3, 0.41, 20.31], [4.62, 5.43, 20.62], [3.98, 10.47, 20.93], [7.93, 2.6, 20.95], [5.95, 9.82, 21.86], [5.96, 1.95, 21.88], [6.6, 6.99, 22.19], [5.96, 4.15, 22.5], [7.28, 0.2, 22.5], [7.93, 5.24, 22.81], [5.52, 8.4, 23.6], [3.53, 9.55, 23.98], [5.55, 1.74, 24.12], [4.04, 6.7, 24.65], [4.35, 11.64, 24.59], [0.5, 4.08, 24.66], [6.37, 10.9, 25.74], [6.37, 3.46, 25.37], [6.22, 7.97, 25.65], [7.47, 1.53, 26.06], [5.73, 5.51, 26.29], [7.71, 6.63, 26.83], [5.86, 9.87, 27.69], [5.57, 3.13, 27.37], [2.96, 11.7, 27.87], [4.13, 8.66, 27.03], [4.08, 1.69, 28.31], [5.81, 0.3, 27.92], [1.59, 1.54, 50.85], [5.55, 1.38, 50.78], [3.55, 1.49, 50.16], [7.54, 1.55, 50.19], [1.41, 10.19, 49.93], [5.57, 10.09, 49.95], [3.39, 11.64, 49.16], [7.75, 11.7, 49.19], [7.4, 9.03, 48.98], [3.96, 8.91, 48.91], [7.42, 2.82, 48.76], [3.64, 2.84, 48.8], [7.84, 5.86, 48.68], [3.32, 6.01, 48.49], [1.59, 10.15, 47.68], [5.2, 7.18, 47.92], [1.4, 7.18, 47.85], [5.57, 10.7, 47.63], [7.52, 4.4, 47.44], [3.51, 4.34, 47.4], [7.5, 10.19, 47.23], [3.6, 10.21, 47.28], [5.52, 4.72, 47.12], [1.58, 1.35, 47.05], [5.57, 1.47, 46.99], [1.56, 3.91, 46.95], [7.76, 0.06, 46.04], [3.35, 0.02, 46.01], [3.94, 2.86, 45.82], [7.13, 2.87, 45.8], [3.81, 8.72, 45.93], [7.35, 8.8, 45.82], [3.28, 5.68, 45.64], [7.86, 5.75, 45.73], [1.57, 1.76, 44.69], [5.54, 4.29, 44.66], [1.57, 4.38, 44.61], [5.54, 0.98, 44.55], [3.56, 7.29, 44.44], [7.53, 7.29, 44.44], [3.56, 1.39, 44.29], [7.53, 1.39, 44.29], [5.54, 6.88, 44.17], [1.57, 10.29, 44.11], [5.54, 10.19, 44.07], [1.58, 7.67, 44.05], [3.28, 11.61, 43.02], [7.8, 11.6, 43.02], [7.16, 8.76, 42.87], [3.93, 8.76, 42.87], [7.32, 2.85, 42.87], [3.76, 2.85, 42.87], [7.8, 5.91, 42.72], [3.29, 5.91, 42.72], [1.57, 9.85, 41.7], [5.54, 7.32, 41.68], [1.58, 7.22, 41.63], [5.54, 10.63, 41.57], [7.53, 4.32, 41.45], [3.56, 4.32, 41.46], [7.53, 10.22, 41.31], [3.56, 10.22, 41.31], [5.54, 4.73, 41.2], [1.58, 1.32, 41.13], [5.54, 1.42, 41.09], [1.57, 3.94, 41.06], [7.8, 0.01, 40.04], [3.29, 0.01, 40.04], [3.93, 2.85, 39.89], [7.15, 2.86, 39.89], [3.77, 8.76, 39.89], [7.32, 8.76, 39.89], [3.29, 5.7, 39.74], [7.8, 5.7, 39.74], [1.57, 1.76, 38.72], [5.54, 4.29, 38.69], [1.57, 4.38, 38.65], [5.54, 0.98, 38.59], [3.56, 7.29, 38.47], [7.53, 7.29, 38.47], [3.56, 1.39, 38.33], [7.53, 1.39, 38.33], [5.54, 6.88, 38.2], [1.57, 10.29, 38.15], [5.54, 10.19, 38.11], [1.58, 7.67, 38.08], [3.28, 11.61, 37.06], [7.8, 11.6, 37.06], [7.16, 8.76, 36.91], [3.93, 8.76, 36.91], [7.32, 2.85, 36.91], [3.76, 2.85, 36.91], [7.8, 5.91, 36.76], [3.29, 5.91, 36.76], [1.57, 9.85, 35.74], [5.54, 7.32, 35.71], [1.58, 7.22, 35.67], [5.54, 10.63, 35.61], [7.53, 4.32, 35.49], [3.56, 4.32, 35.49], [7.53, 10.22, 35.34], [3.56, 10.22, 35.34], [5.54, 4.73, 35.23], [1.59, 1.37, 35.14], [5.5, 1.47, 35.25], [1.57, 4.0, 35.08], [7.92, 11.73, 34.02], [3.14, 11.68, 33.94], [3.94, 2.72, 34.06], [7.09, 2.73, 34.08], [3.73, 8.7, 33.99], [7.41, 8.67, 34.01], [3.41, 5.62, 33.71], [7.71, 5.63, 33.72], [1.55, 1.9, 32.88], [5.53, 4.39, 32.78], [1.59, 4.44, 32.67], [5.52, 0.83, 32.48], [3.63, 7.37, 32.52], [7.52, 7.36, 32.5], [3.53, 1.35, 32.38], [7.5, 1.41, 32.47], [5.56, 6.8, 32.22], [1.59, 10.39, 32.2], [5.87, 10.64, 30.8], [1.6, 7.35, 32.13], [2.78, 0.1, 30.97], [7.89, 11.67, 31.15], [7.13, 8.73, 30.98], [3.78, 8.51, 30.81], [7.43, 3.01, 31.18], [3.72, 3.02, 31.18], [7.71, 5.9, 30.6], [3.48, 5.83, 30.56], [5.6, 7.32, 29.8], [1.86, 7.35, 29.8], [7.63, 4.2, 29.66], [3.64, 4.12, 29.61], [5.66, 4.33, 29.01], [1.67, 4.1, 29.01]], "relaxed_positions_A": [[4.3, 9.28, 7.14], [2.31, 8.39, 6.75], [2.37, 1.16, 8.05], [2.31, 10.47, 7.93], [3.38, 7.19, 8.19], [4.25, 11.8, 7.74], [1.91, 3.26, 8.53], [7.85, 4.15, 9.02], [1.49, 8.33, 9.29], [0.45, 1.54, 9.59], [0.52, 6.28, 9.8], [4.27, 10.56, 9.68], [2.54, 5.67, 10.65], [2.29, 9.86, 10.75], [2.27, 3.01, 10.75], [3.64, 8.0, 11.15], [1.63, 0.18, 11.45], [3.65, 1.33, 11.69], [1.97, 4.51, 12.52], [0.01, 5.6, 12.83], [1.33, 9.55, 12.83], [0.65, 2.77, 13.15], [0.01, 7.8, 13.45], [3.96, 11.73, 13.47], [1.98, 7.15, 14.39], [1.99, 11.09, 14.4], [2.64, 4.32, 14.71], [3.32, 9.34, 15.02], [1.99, 1.48, 15.03], [3.96, 2.57, 15.34], [1.97, 5.85, 16.25], [1.33, 10.88, 16.57], [0.01, 6.94, 16.57], [0.65, 4.1, 16.88], [0.01, 9.13, 17.19], [3.96, 1.27, 17.21], [1.98, 8.49, 18.12], [1.99, 0.62, 18.14], [2.64, 5.65, 18.45], [1.99, 2.81, 18.76], [3.32, 10.67, 18.76], [3.96, 3.9, 19.08], [1.97, 7.18, 19.99], [0.01, 8.27, 20.31], [1.33, 0.41, 20.31], [0.65, 5.43, 20.62], [0.01, 10.47, 20.93], [3.96, 2.6, 20.95], [1.98, 9.82, 21.86], [1.99, 1.95, 21.88], [2.64, 6.99, 22.19], [1.99, 4.15, 22.5], [3.32, 0.2, 22.5], [3.96, 5.24, 22.81], [1.59, 8.41, 23.62], [7.53, 9.54, 23.96], [1.74, 1.78, 24.16], [0.27, 6.68, 24.61], [0.2, 11.74, 24.57], [4.24, 3.94, 24.79], [2.26, 11.26, 25.43], [2.27, 3.33, 25.76], [2.3, 8.03, 25.69], [3.8, 1.5, 26.06], [1.68, 5.52, 26.42], [3.71, 6.46, 26.85], [2.1, 9.75, 27.33], [1.83, 2.24, 27.81], [0.5, 11.42, 27.49], [7.95, 8.92, 27.27], [7.69, 1.51, 28.43], [1.33, 0.58, 29.76], [0.33, 9.28, 7.14], [6.28, 8.39, 6.75], [6.34, 1.16, 8.05], [6.28, 10.47, 7.93], [7.35, 7.19, 8.19], [0.28, 11.8, 7.74], [5.88, 3.26, 8.53], [3.88, 4.15, 9.02], [5.46, 8.33, 9.29], [4.41, 1.54, 9.59], [4.49, 6.28, 9.8], [0.3, 10.56, 9.68], [6.51, 5.67, 10.65], [6.26, 9.86, 10.75], [6.24, 3.01, 10.75], [7.6, 8.0, 11.15], [5.6, 0.18, 11.45], [7.62, 1.33, 11.69], [5.94, 4.51, 12.52], [3.97, 5.6, 12.83], [5.3, 9.55, 12.83], [4.62, 2.77, 13.15], [3.98, 7.8, 13.45], [7.93, 11.73, 13.47], [5.95, 7.15, 14.39], [5.96, 11.09, 14.4], [6.6, 4.32, 14.71], [7.28, 9.34, 15.02], [5.96, 1.48, 15.03], [7.93, 2.57, 15.34], [5.94, 5.85, 16.25], [5.3, 10.88, 16.57], [3.97, 6.94, 16.57], [4.62, 4.1, 16.88], [3.98, 9.13, 17.19], [7.93, 1.27, 17.21], [5.95, 8.49, 18.12], [5.96, 0.62, 18.14], [6.6, 5.65, 18.45], [5.96, 2.81, 18.76], [7.28, 10.67, 18.76], [7.93, 3.9, 19.08], [5.94, 7.18, 19.99], [3.97, 8.27, 20.31], [5.3, 0.41, 20.31], [4.62, 5.43, 20.62], [3.98, 10.47, 20.93], [7.93, 2.6, 20.95], [5.95, 9.82, 21.86], [5.96, 1.95, 21.88], [6.6, 6.99, 22.19], [5.96, 4.15, 22.5], [7.28, 0.2, 22.5], [7.93, 5.24, 22.81], [5.55, 8.42, 23.63], [3.54, 9.55, 23.94], [5.51, 1.77, 24.12], [4.21, 6.65, 24.62], [4.34, 11.64, 24.59], [0.53, 4.06, 24.65], [6.34, 10.88, 25.73], [6.39, 3.47, 25.38], [6.27, 7.98, 25.67], [7.4, 1.48, 26.11], [5.71, 5.49, 26.38], [7.69, 6.61, 26.87], [5.93, 9.83, 27.69], [5.59, 3.0, 27.37], [2.9, 11.72, 27.92], [4.19, 8.59, 27.21], [4.11, 1.65, 28.4], [5.81, 0.25, 27.96], [1.58, 1.57, 50.86], [5.54, 1.4, 50.79], [3.55, 1.52, 50.17], [7.54, 1.58, 50.2], [1.4, 10.22, 49.94], [5.57, 10.12, 49.96], [3.38, 11.67, 49.17], [7.74, 11.73, 49.2], [7.39, 9.06, 48.99], [3.95, 8.94, 48.92], [7.41, 2.84, 48.78], [3.63, 2.87, 48.81], [7.83, 5.89, 48.7], [3.32, 6.04, 48.51], [1.59, 10.18, 47.69], [5.2, 7.21, 47.93], [1.39, 7.21, 47.86], [5.57, 10.73, 47.64], [7.52, 4.43, 47.45], [3.51, 4.37, 47.42], [7.49, 10.22, 47.24], [3.59, 10.24, 47.29], [5.52, 4.75, 47.13], [1.57, 1.38, 47.07], [5.56, 1.5, 47.0], [1.55, 3.94, 46.96], [7.75, 0.09, 46.05], [3.34, 0.05, 46.03], [3.93, 2.89, 45.83], [7.13, 2.9, 45.82], [3.8, 8.75, 45.94], [7.34, 8.83, 45.83], [3.28, 5.71, 45.65], [7.85, 5.78, 45.74], [1.57, 1.79, 44.7], [5.54, 4.32, 44.67], [1.57, 4.41, 44.63], [5.54, 1.01, 44.56], [3.55, 7.32, 44.45], [7.52, 7.32, 44.45], [3.55, 1.41, 44.3], [7.52, 1.42, 44.3], [5.54, 6.91, 44.18], [1.57, 10.32, 44.13], [5.54, 10.22, 44.08], [1.57, 7.7, 44.06], [3.28, 11.63, 43.03], [7.8, 11.63, 43.04], [7.15, 8.79, 42.89], [3.93, 8.79, 42.89], [7.32, 2.88, 42.89], [3.76, 2.88, 42.89], [7.79, 5.94, 42.73], [3.28, 5.94, 42.73], [1.57, 9.88, 41.71], [5.54, 7.35, 41.69], [1.57, 7.25, 41.64], [5.54, 10.66, 41.59], [7.52, 4.35, 41.47], [3.55, 4.35, 41.47], [7.52, 10.25, 41.32], [3.55, 10.25, 41.32], [5.54, 4.76, 41.21], [1.57, 1.35, 41.15], [5.54, 1.45, 41.1], [1.57, 3.97, 41.07], [7.79, 0.04, 40.05], [3.28, 0.04, 40.05], [3.93, 2.88, 39.9], [7.15, 2.88, 39.9], [3.76, 8.78, 39.91], [7.32, 8.79, 39.9], [3.28, 5.73, 39.75], [7.79, 5.73, 39.75], [1.57, 1.79, 38.74], [5.54, 4.32, 38.7], [1.57, 4.41, 38.66], [5.54, 1.01, 38.6], [3.55, 7.32, 38.49], [7.52, 7.32, 38.49], [3.55, 1.41, 38.34], [7.52, 1.42, 38.34], [5.54, 6.91, 38.22], [1.57, 10.32, 38.16], [5.54, 10.22, 38.12], [1.57, 7.7, 38.1], [3.28, 11.63, 37.07], [7.8, 11.63, 37.07], [7.15, 8.79, 36.92], [3.93, 8.79, 36.92], [7.32, 2.88, 36.92], [3.76, 2.88, 36.92], [7.79, 5.94, 36.77], [3.28, 5.94, 36.77], [1.57, 9.88, 35.75], [5.54, 7.35, 35.73], [1.57, 7.25, 35.68], [5.54, 10.66, 35.62], [7.52, 4.35, 35.5], [3.55, 4.35, 35.5], [7.52, 10.25, 35.36], [3.55, 10.25, 35.36], [5.54, 4.76, 35.25], [1.58, 1.4, 35.16], [5.5, 1.5, 35.26], [1.57, 4.04, 35.07], [7.93, 11.76, 34.03], [3.13, 11.72, 33.96], [3.92, 2.75, 34.06], [7.09, 2.76, 34.09], [3.75, 8.72, 34.01], [7.4, 8.69, 34.02], [3.41, 5.65, 33.7], [7.69, 5.65, 33.71], [1.54, 1.93, 32.88], [5.53, 4.4, 32.8], [1.59, 4.46, 32.67], [5.5, 0.88, 32.52], [3.64, 7.4, 32.55], [7.52, 7.38, 32.53], [3.52, 1.39, 32.39], [7.49, 1.44, 32.47], [5.56, 6.81, 32.21], [1.58, 10.44, 32.27], [5.84, 10.64, 30.84], [1.6, 7.37, 32.12], [2.77, 0.12, 30.99], [7.88, 11.69, 31.18], [7.11, 8.74, 30.99], [3.79, 8.53, 30.83], [7.42, 3.04, 31.17], [3.7, 3.07, 31.19], [7.71, 5.91, 30.58], [3.45, 5.86, 30.52], [5.63, 7.31, 29.83], [1.91, 7.45, 29.83], [7.63, 4.21, 29.64], [3.63, 4.14, 29.6], [5.66, 4.33, 28.96], [1.67, 4.08, 28.96]], "largest_force_eV_per_A": 0.077}, "notes_on_the_results": {"warnings": ["PbZrO₃'s bare levels, and so the dipole, are those of its partly filled plane, and may be far from a real surface's. So may the line-up, where the crystals hardly bond.", "The joined cell has rearranged, moving an atom of Cu in Cu₂S by 1.5 Å and an atom of Pb in PbZrO₃ by 1.4 Å, and another search could end elsewhere.", "The crystals have begun to react or mix, and the values include that. These atoms have lost at least half of their shortest bonds to their own crystal, and are bonded to the other: 1 Cu of Cu₂S (from S to O).", "Alone, the slab of Cu₂S has rearranged, moving an atom of Cu by 1.4 Å. Its bare levels are that slab's, and the work is measured against it.", "In the joined cell, through much of the slab of Cu₂S, some distances between neighbours have changed by about 0.4 Å beyond any strain, so it may no longer have the structure that is named.", "Alone, the slab of PbZrO₃ has rearranged, moving an atom of Pb by 1.5 Å, much as in the joined cell. Its bare levels are that slab's, and the work is measured against it."]}, "run_times": ["structure search with the learned potential PET-MAD and D3 (284 atoms): 1,387 s on 16 vCPUs (AMD EPYC).", "r²SCAN+rVV10 potentials and edges of a bulk crystal in our DFT code, 2 runs (12 to 40 atoms): 11 to 16 s each on 16 vCPUs (Intel Xeon).", "HSE06 band edges of a bulk crystal in our DFT code (12 atoms): 13 s on 16 vCPUs (AMD EPYC).", "HSE06 band edges of a bulk crystal in our DFT code (40 atoms): 50 s on 60 vCPUs (AMD EPYC).", "r²SCAN+rVV10 relaxation of a slab in our DFT code, 5 runs (140 to 284 atoms): 224 to 3,071 s each on 16 vCPUs (Intel Xeon).", "r²SCAN+rVV10 single point of a slab in our DFT code, 2 runs (284 atoms): 620 to 814 s each on 60 vCPUs (Intel Xeon).", "r²SCAN+rVV10 single point of a slab in our DFT code, 3 runs (140 to 144 atoms): 172 to 503 s each on 16 vCPUs (Intel Xeon)."]}